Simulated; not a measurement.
{"film": "amorphous Ga–Zn oxide (Ga:Zn = 2:1)", "defect": "an added O₂ molecule", "series": "O₂ molecules in amorphous Ga–Zn oxide (Ga:Zn = 2:1), from site to site", "method": "Plane-wave PAW DFT in our DFT code, at the one k-point (¼, ¼, ¼) and at the film's own fixed lattice. r²SCAN found the structures, with the middle of a smooth cutoff at 330 eV in the searches and then at 540 eV. HSE06, DD-PBE0 and HISS are single points at those structures, at 510 eV. DD-PBE0 has 1/ε∞ = 0.313 of exact exchange, by the film's calculated ε∞, and HISS is a double range-separated hybrid. An even number of electrons was relaxed without spin, and then tested for a lower magnetic state in r²SCAN, but not in the hybrids. \"HSE06, relaxed\" is no single point, but has each structure converged again in HSE06. At each charge DFT relaxed starting structures about the site. Where a first round of those gave a form of the wanted sort, with an even number of electrons, a learned potential proposed more. The lowest form of that sort was taken, which needn't be the lowest in the cell. Where hops were searched, it then settled, step by step, into any lower minimum that it reaches with its charge kept, either over less than 0.2 eV or, if that minimum is no hop away, by a way no higher than its lowest hop. The film wasn't annealed about it. The two added O stay bonded: as a molecule at 0, a superoxide at −1 and a peroxide at −2. Unlike other even forms, the molecule was relaxed with spin, as a triplet, and has to keep at least 1.4 of its spin of 2 on its own atoms. Two separate added O may lie lower, and so may the charge −4, as two oxide ions. The first starts lay within about 3.5 Å of the chosen O, and were followed wherever they relaxed to. No dispersion correction was added, which would lower a molecule's energy in the film. Its turning and rattling are treated as harmonic vibrations, which is crude in a wide void. A hop moves the defect by over 1.5 Å, or changes which anions are bonded to each other. It keeps its charge all the way, and in r²SCAN has a barrier back of at least 0.15 eV. Ways on which the charge leaves for a band weren't aimed at, and don't count. A hop may only cross the void that it's in, and leaving that can take several times as much, so the lowest doesn't show how mobile it is. It starts beside its cell's widest void, so the barriers to leaving that are probably higher than those between narrower places. Only the triplet's moves to other voids were aimed at, and at most sites only to those in which the molecule has at least 1.6 of its spin. That shuts out narrow voids, and any where it shares its spin with the film's O. A way counts if it keeps 1.4 at every minimum, though it may have less at a saddle. Splitting, or bonding to the film's O as a singlet, may be easier. A hop's barrier is r²SCAN's highest saddle over the start, with no zero-point energy or correction for images. Where it has several, those within 0.1 eV of that one were tested too, and some lower ones, as where its prefactor is large. Its rate adds the waiting time over any of them that lengthens the wait by a quarter or more in some method. An untested one may still be the slowest. A rate is along that one way, and counts no time in any minimum but the start. A hop's end may fall further. A single hop may be undone, so these aren't the activation energies of diffusion. Climbing-image nudged elastic bands (NEBs) ran towards the likeliest neighbouring minima. A saddle was sought at each hump, and any that converged was relaxed down both sides, until saddles, or NEBs with no hump, joined the two ends, or a few rounds had run. The lowest hops found are given, with each sort of end in turn. Rates are from harmonic transition-state theory with quantum modes and no thermal expansion, times Skodje and Truhlar's tunnelling factor for a parabolic barrier. A prefactor is one saddle's rate divided by exp(−barrier/kT), so it includes the zero-point energy, which the barrier leaves out. Every method's rate has r²SCAN's prefactor, in which any other mode within 15 cm⁻¹ of zero counts as 15. The modes are the whole cell's, at the lower cutoff. Structures and charges are r²SCAN's. A way that was still unjoined after a few rounds of NEBs was dropped, unless those put it under every joined hop, in which case more were run. In, Ga and Zn count as bonded to O, F or N within 2.65, 2.35 and 2.5 Å, and to Cl within 0.35 more. Two anions are bonded within 2.1 Å, or 2.3 with Cl. A metal's count of O leaves out an added O₂. Its bond to O is broken or made if it passes that length by 0.15 Å on both sides.", "film's_making": "The film is modelled by 8 cubic, periodic and stoichiometric cells of 168 atoms, with no surface and no hydrogen of their own. A learned potential cooled each from a melt, at 10 K/ps from 1,900 to 700 K, at no pressure. r²SCAN relaxed the cells to zero pressure, though a cube keeps a shear stress of about 1 GPa, and aged them: it put a vacancy (neutral, and +2) or a proton at each O, or a hydride beside each metal atom, relaxed, undid that and relaxed again, and kept any form that was over 0.04 eV lower with no O–O or metal–metal bond. A wider search can still find lower ones. A sputtered or ALD film isn't made so, and its structure may differ.", "known_errors": "At 14 sites of seven such defects in two compositions, r²SCAN's search was repeated with about twice the starts and paths. Two, of F and Cl in an O's place, found lower starts and hadn't ended. Of the others' 14 lowest barriers, eight stayed within 0.05 eV, and six fell, by 3 to 23%, so a lower hop is often missed. Converged again in cells four times as large, in r²SCAN at the lower cutoff, 13 barriers moved by 0.06 eV (root mean square; 4% of their mean), and one of them by about 20%. Another, which moves 26 atoms, didn't converge there. At the same structures, 94 r²SCAN barriers, none of them O₂'s, differed in VASP by 0.05 eV (root mean square; 4% of their mean), and the oxide ion's by 9%. Against the RPA at the same structures, 131 barriers of F, Cl, N₂ and the oxide ion differed by 8% in r²SCAN, 4% in HSE06, 5% in DD-PBE0 and 14% in HISS (root mean squares, over their mean of 1.3 eV). These defects' prefactors weren't tested, and nor was the harmonic approximation.", "lab_check": "We know of no measured barrier or rate that is surely this defect's, so these values are unchecked.", "cell": {"atoms": "Ga48 Zn24 O96", "side_Å": 12.8, "film's_density_g/cm³": 5.08}, "site": "cell 4, site 164, an O that was chosen beside its cell's widest void", "charges": [{"charge": "0", "start": {"it_is": "a triplet O₂ molecule", "bonds": ["O–O at 1.206 Å"], "its_anions": [{"atom": "O", "its_metals_(and_how_many_O_each_has)": "none", "Bader_charge_e": 0.0, "spin": 0.97}, {"atom": "O", "its_metals_(and_how_many_O_each_has)": "none", "Bader_charge_e": -0.08, "spin": 0.9}]}, "other_charges'_lowest_forms,_with_electrons_at_the_conduction_edge": {"−1": {"away_Å": 0.6, "over_this_start,_with_that_move_but_no_barrier_eV": {"r²SCAN": -0.61, "HSE06": -0.88, "DD-PBE0": -1.44, "HISS": -1.37, "HSE06, relaxed": -0.9}}, "−2": {"away_Å": 1.6, "over_this_start,_with_that_move_but_no_barrier_eV": {"r²SCAN": -1.65, "HSE06": -2.1, "DD-PBE0": -3.21, "HISS": -2.91, "HSE06, relaxed": -2.16}}}, "search": "12 relaxations at neighbouring places, 9 NEBs and 7 saddles, some of which may be the same", "hops": [{"hop": "O₂ moves to another place", "its_move_Å": 4.43, "saddles_on_the_way": 1, "film's_change": {"furthest_move": "O by 4.63 Å", "move_over_0.5_Å": "3 O"}, "saddle": {"its_unstable_mode_moves_most": "O", "bonds": ["O–O at 1.215 Å"], "its_anions": [{"atom": "O", "its_metals_(and_how_many_O_each_has)": "none", "Bader_charge_e": -0.04, "spin": 0.93}, {"atom": "O", "its_metals_(and_how_many_O_each_has)": "none", "Bader_charge_e": -0.11, "spin": 0.86}], "atoms_within_3.5_Å_of_the_moving_O_xyz": "O 0.00 0.00 0.00; O 0.73 -0.95 -0.21; O 0.74 0.88 -2.10; Ga 0.09 -0.58 2.40; O -1.10 0.84 2.07; O -0.58 -2.07 1.57; Zn -1.79 -2.07 -0.03; O -1.17 -1.73 -1.85; Zn -0.62 2.53 1.14; O 1.89 -0.14 2.19; Ga -0.24 -0.50 -2.86; O 1.26 2.69 0.83; Zn 2.69 0.64 -1.71; Zn 2.57 1.49 1.37; Ga 0.36 2.65 -1.92; O 2.81 -1.36 -1.30; O -1.01 3.15 -0.80; Ga -2.91 0.55 1.77", "imaginary_wavenumber_cm⁻¹": 121}, "end": {"it_is": "a triplet O₂ molecule", "bonds": ["O–O at 1.213 Å"], "its_anions": [{"atom": "O", "its_metals_(and_how_many_O_each_has)": "none", "Bader_charge_e": -0.05, "spin": 0.93}, {"atom": "O", "its_metals_(and_how_many_O_each_has)": "none", "Bader_charge_e": -0.07, "spin": 0.89}]}, "end_over_the_start_eV": {"r²SCAN": 1.16, "HSE06": 1.23, "DD-PBE0": 1.23, "HISS": 1.25, "HSE06, relaxed": 1.24}, "barrier_eV": {"r²SCAN": 1.49, "HSE06": 1.61, "DD-PBE0": 1.62, "HISS": 1.67}, "barrier's_range_across_methods": {"eV": 0.18, "percent_of_their_mean": 11}, "zero-point_change_eV": -0.01, "rates": {"100 °C": {"prefactor_THz": 1.0, "log10_of_the_rate_per_second": {"r²SCAN": -8.1, "HSE06": -9.7, "DD-PBE0": -9.9, "HISS": -10.5}, "range_in_decades": 2.4}, "250 °C": {"prefactor_THz": 0.95, "log10_of_the_rate_per_second": {"r²SCAN": -2.4, "HSE06": -3.5, "DD-PBE0": -3.6, "HISS": -4.1}, "range_in_decades": 1.7}, "400 °C": {"prefactor_THz": 0.92, "log10_of_the_rate_per_second": {"r²SCAN": 0.8, "HSE06": -0.1, "DD-PBE0": -0.2, "HISS": -0.5}, "range_in_decades": 1.3}}, "notes": ["At the saddle, a run in relaxed HSE06 failed."]}], "notes": ["In r²SCAN, HSE06, DD-PBE0, HISS and relaxed HSE06, another charge's lowest form lies under the top of every hop that was found, so it may sooner change its charge in a film that has free electrons. Doing so in place may take more."]}], "note_on_the_runs": "A run of rough relaxations has up to four, with the time of all and the steps of the longest.", "run_times": ["rough r²SCAN relaxations of a search, in our DFT code, 3 runs (170 atoms): 603 to 1,274 s each on 8 vCPUs (AMD EPYC, AMD EPYC 9755).", "rough r²SCAN bands, with their saddles and descents, in our DFT code, 9 runs (170 atoms): 308 to 6,443 s each on 8 vCPUs (AMD EPYC, AMD EPYC 9755).", "r²SCAN saddle search and single point, in our DFT code (170 atoms): 679 s on 16 vCPUs (AMD EPYC).", "single points in HSE06, DD-PBE0, HISS, with the search for lower states, in our DFT code, 2 runs (170 atoms): 184 to 189 s each on one H100.", "r²SCAN relaxation and single point, in our DFT code (170 atoms): 669 s on 16 vCPUs (AMD EPYC).", "HSE06 relaxation and single point, in our DFT code (170 atoms): 68 s on one H100.", "the whole cell's rough r²SCAN force constants, by finite differences, in our DFT code, 2 runs (170 atoms): 273 to 330 s each on one H100."]}